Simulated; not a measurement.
{"property": "local vibrational modes of a defect", "host": "SiGe, ordered as zinc blende (the real alloy is random)", "formula": "SiGe", "defect": "Sn on a site of Ge paired with an interstitial F", "symbol": "Sn_Ge–F_i", "charge": "-1", "space_group_of_the_host": "F-43m", "series": ["Local modes of an interstitial F paired with another defect, in SiGe, ordered as zinc blende (the real alloy is random)", "Local modes of Sn_Ge–F_i in SiGe, ordered as zinc blende (the real alloy is random), by charge", "Local modes of Sn_Ge–F_i(-1) across hosts"], "method": "Every value is calculated by DFT, and not measured, in the plane-wave PAW program VASP 6.6.1, and is in the meta-GGA r²SCAN unless it's under another method's name. The cell has 64 sites, on the lattice of r²SCAN in our DFT code, with a shifted 2×2×2 k-mesh, a cutoff of 500 eV and the PAW files F_GW_new, Ge_d, Si and Sn_d. Its charge has a uniform background, and its forces no correction for that. Each run began with a rough one in PBEsol, from neutral atoms, whose mismatch in charge can set off a BRMIX warning there. The form and spin that it starts from were the lowest at this charge in HSE06, in a search of many sites, shapes and spins in our DFT code, on an earlier build, in which this charge is stable for some Fermi levels. That leaves out states whose carrier spreads into the host's bands. Such a search misses a lower form in about 4% of cases. r²SCAN relaxed that start, and moved the light atom (F#1) by ±0.02 Å along three axes. The other force constants began as the perfect supercell's in r²SCAN, with guessed springs for new bonds. Those that a local mode needs were then calculated, by further moves along it, until at least 95% of it lay along calculated moves. That analysis is by our own code. To compare methods, the GGAs PBEsol and RPBE were each set to relax the defect in that cell, and to move it there along the highest of those modes, up to three (only the highest of a degenerate set), allowing for a small change in their shape. All keep that one lattice. Each method's own would change its values. There is no dispersion term, spin–orbit coupling, temperature or zero-point expansion of the lattice.", "lab_check": "For modes of heavier atoms, r²SCAN passed a check against 45 measured lines in semiconductors, with none in an oxide. It found no mode for one. Its harmonic values of the rest were 2.0% off on average and 9% at worst, and its changes between defects in one host were 8% off, with the right sign in 269 of the 270 that were over 3%. HSE06 was about 2% off, and PBEsol and RPBE 3 to 4% too low. Over both H and heavier atoms, 45 isotope shifts were 4.6% off. Most of the measured lines were read in abstracts, reviews and tables, and no mode in a gap of the host's bands was among them.", "known_error": "No larger cell was tried in this host. In silicon, a cell of this size with this k-mesh mostly gave wavenumbers up to 3% lower than one of 216 sites, and another structure for H beside Pt or Ag. Harder PAW files at 950 eV changed 115 defects' modes by 0.5% on average and 7% at most. Moving every atom changed three defects' by at most 0.2%. A mode near a band's edge can count as local in one cell and not in another, and one can be missed if it's weakly localised, above all in a gap, or if it lies mostly on a displaced neighbour. Under 1,000 cm⁻¹ HSE06's values, which come from its forces, are now and then rough. ", "definitions": "A local mode here lies outside the perfect crystal's phonon bands (over 1% above their top, or in a gap and 2.5% clear of them), and has at least 30% of its kinetic energy on the light atoms and their neighbours. The defect's other atoms may have modes of their own, which are given apart, and only where they were calculated and lie over 2% above the bands. The point group is that of the atoms within about 3 Å of the defect, to 0.05 Å. Modes that it makes degenerate are given as one, at their mean, since the cell's shape and its k-points can split them, and can lower the point group too. Wavenumbers are harmonic unless they're called anharmonic, and are for each element's commonest isotope. Whether a mode shows in infrared absorption or Raman scattering isn't calculated. A light atom's force constants and own wavenumbers are with every other atom held, along its three principal axes, and aren't lines of a spectrum. Its quartiles are those of the wavenumbers among which its kinetic energy along that axis is shared once all atoms move. Inside the host's bands these are rough, since they rest mostly on the perfect crystal's force constants, and are no sharp lines. A small v is a vacancy.", "notes": ["The perfect host's force constants were calculated with the PAW file Ge_d_GW in place of Ge_d.", "In a cell of 64 sites with one k-point the highest compared wavenumber moved by +6%, so the methods aren't compared there, and HSE06 wasn't run.", "Its values may then still depend on the cell's size and the k-points.", "RPBE has no value for a mode that may mix strongly with others in that method, or that it found unstable."], "structure_in_r²SCAN": {"shape": "One F lies between the sites, with 1 Si at 1.80 Å. One Sn lies on a 4-fold site of Ge, with 4 Si at 2.55 to 2.62 Å. Those two atoms are 4.42 Å apart.", "point_group": "C3v", "atoms_Å": {"F#1": "0.000 0.000 0.000", "Si#2": "1.042 -1.041 1.042", "Sn#3": "2.555 -2.553 2.555", "Si#4": "-1.515 1.516 1.311", "Ge#5": "-0.145 -2.750 -0.145", "Si#6": "-1.516 -1.310 -1.515", "Si#7": "1.311 1.516 -1.515"}, "largest_force_left_eV/Å": 0.007}, "electrons_in_r²SCAN": {"net_spin_μB": 0, "least_gap_within_one_spin_at_the_k_point_eV": 1.25, "energies_of_other_net_spins_above_it_unrelaxed_eV": {"2 μB": 1.28}}, "top_of_the_host's_phonon_bands_in_r²SCAN": "416 cm⁻¹, from the force constants of a perfect cell of 216 sites.", "local_modes": [{"r²SCAN_wavenumber_cm⁻¹": 442, "degeneracy": 1, "lies": "6% above the host's phonon bands", "motion": "It mainly stretches Si#2–F#1.", "shares_of_its_kinetic_energy": {"Si#2": 0.29, "F#1": 0.24, "Si#6": 0.12, "Si#4": 0.11, "Si#7": 0.11}, "moves_for_a_longest_of_1": {"F#1": "-0.57 0.58 -0.58", "Si#2": "0.51 -0.55 0.51", "Sn#3": "-0.04 0.04 -0.04", "Si#4": "-0.36 0.36 0.27", "Ge#5": "0.02 -0.10 0.02", "Si#6": "-0.36 -0.28 -0.36", "Si#7": "0.27 0.36 -0.36"}, "changes_of_bonds_with_those_moves": {"F#1–Si#2": 1.91}, "direction_of_F#1's_move": "0° from a ⟨111⟩ direction", "isotopes_in_r²SCAN": [{"change": "³⁰Si in place of ²⁸Si at Si#2", "wavenumber_cm⁻¹": 438, "shift_cm⁻¹": -4.0}], "by_method_cm⁻¹": {"r²SCAN": 442, "PBEsol": 417}, "methods'_range_as_%_of_their_mean": 5.8}, {"r²SCAN_wavenumber_cm⁻¹": 272, "degeneracy": 1, "lies": "in the gap between the host's phonon bands, from 244 to 345 cm⁻¹", "shares_of_its_kinetic_energy": {"F#1": 0.41, "Si#2": 0.39, "Sn#3": 0.08}, "moves_for_a_longest_of_1": {"F#1": "-0.56 0.62 -0.55", "Si#2": "-0.47 0.46 -0.47", "Sn#3": "0.10 -0.10 0.10", "Si#4": "0.00 0.00 0.07", "Ge#5": "0.05 -0.05 0.05", "Si#6": "0.00 -0.07 0.00", "Si#7": "0.07 0.00 0.00"}, "changes_of_bonds_with_those_moves": {"F#1–Si#2": 0.2}, "direction_of_F#1's_move": "3° from a ⟨111⟩ direction", "isotopes_in_r²SCAN": [{"change": "³⁰Si in place of ²⁸Si at Si#2", "wavenumber_cm⁻¹": 268, "shift_cm⁻¹": -3.7}], "by_method_cm⁻¹": {"r²SCAN": 272, "PBEsol": 262, "RPBE": 270}, "methods'_range_as_%_of_their_mean": 3.7}, {"r²SCAN_wavenumber_cm⁻¹": 267, "degeneracy": 2, "split_in_this_cell_into_cm⁻¹": [267, 266], "lies": "in the gap between the host's phonon bands, from 244 to 345 cm⁻¹", "shares_of_its_kinetic_energy": {"F#1": 0.71, "Ge#5": 0.04}, "by_method_cm⁻¹": {"r²SCAN": 267, "PBEsol": 248, "RPBE": 252}, "methods'_range_as_%_of_their_mean": 7.4}], "light_atoms_in_r²SCAN": [{"atom": "F#1", "neighbours_Å": {"Si#2": 1.805}, "principal_axes": [{"axis": "-0.58 0.58 -0.58", "force_constant_eV/Å²": 8.13, "own_wavenumber_cm⁻¹": 341, "quartiles_cm⁻¹": [270, 350, 400]}, {"axis": "0.46 0.81 0.36", "force_constant_eV/Å²": 4.43, "own_wavenumber_cm⁻¹": 252, "quartiles_cm⁻¹": [240, 270, 270]}, {"axis": "0.67 -0.06 -0.74", "force_constant_eV/Å²": 4.4, "own_wavenumber_cm⁻¹": 251, "quartiles_cm⁻¹": [240, 270, 270]}]}], "bonds_by_method_Å": {"F#1–Si#2": {"r²SCAN": 1.805, "PBEsol": 1.852, "RPBE": 1.885}}, "host_crystal": {"primitive_cell_Å": ["2.7734 -2.7734 0.0000", "-2.7734 0.0000 -2.7734", "2.7734 2.7734 0.0000"], "supercell_matrices": {"64 sites": [[2, 4, 2], [2, 0, 2], [2, 0, -2]]}}, "run_times": ["r²SCAN relaxation, force constants and local modes, in VASP, in the small cell, on a 2×2×2 k-mesh (65 atoms): 3,323 s on 32 vCPUs (Intel Xeon).", "r²SCAN relaxation and displacements, in VASP, in the small cell (65 atoms): 782 s on 16 vCPUs (AMD EPYC).", "PBEsol relaxation and displacements, in VASP, in the small cell, on a 2×2×2 k-mesh (65 atoms): 1,046 s on 32 vCPUs (Intel Xeon).", "RPBE relaxation and displacements, in VASP, in the small cell, on a 2×2×2 k-mesh (65 atoms): 963 s on 32 vCPUs (AMD EPYC).", "r²SCAN single point at another spin, in VASP, in the small cell, on a 2×2×2 k-mesh (65 atoms): 414 s on 32 vCPUs (AMD EPYC)."]}